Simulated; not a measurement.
{"material": "P4₂/mnm TiO₂(101) on P2₁/c SrNb₂O₆(101)", "family": "junctions of semiconductors and insulators", "design": {"substrate": "SrNb2O6", "film": "TiO2", "fit": 1}, "method": "One abrupt interface between two stoichiometric slabs in vacuum, at 0 K, with the film strained to the substrate. Indices are on the axes of each space group's standard setting. Each crystal was relaxed beforehand in r²SCAN+rVV10 in VASP. The learned potential PET-MAD ranked its faces and endings, and with D3 chose the arrangement, and but for magnetic metals and some other magnets set the film's thinning and inner displacements and each slab's far face, which DFT holds as they are. r²SCAN+rVV10 in our DFT code (PAW, 480 eV, dipole correction) relaxed up to 6 Å on each side of the interface, and the same atoms of each slab alone, for up to three pairs of endings. The values are those of the pair with the highest work of separation less the cost of its two cuts, which is the potential's less what the bare slabs gain in DFT. Band edges are those of the unstrained bulk crystals in HSE06, plus any spin–orbit shift from r²SCAN in VASP, lined up by the atoms' potentials in each slab's middle, and followed to the interface along any field there.", "check_against_measurements": {"summary": "The valence offsets were compared with published measurements on 103 pairs, whatever face was measured, and the conduction offsets on 40, many of them derived from measured gaps. They were 0.91 and 0.93 eV off (root mean square). Half of the valence offsets were within 0.38 eV, but 19 missed by over 1 eV, and the worst by 3.9 eV. Sorted afterwards, those with a face that is said to be made neutral by a partly filled plane, or with a warning of a field, did no better than predicting no change, and those with a gap of over 6 eV were about 1.2 eV off. The work and the dipole are unchecked. About a fifth of the library was added after this comparison: most of its magnets, ordered alloys and semimetals, every crystal of over 24 atoms, and those with Pr, Nd or a noble gas.", "properties": {"valence offset": {"bar": "missed, with a mean error in a change of 0.92 eV, against a bar of 0.35 and 1.76 for predicting no change", "least_change_taken_as_resolved": "0.95 eV"}, "conduction offset": {"bar": "missed, with a mean error in a change of 0.70 eV, against a bar of 0.35 and 1.42 for predicting no change", "least_change_taken_as_resolved": "0.95 eV"}}}, "warnings": ["Only those faces of SrNb₂O₆ that have small cells were tried, so it may have one of lower energy.", "Nothing tests how far the two crystals would react in time, or whether this interface could be grown. Other faces, endings or oxygen contents can give very different values."], "caution": "Some of these results are doubtful; see the notes after them.", "substrate": {"formula": "SrNb2O6", "space_group": "P2_1/c", "lattice_lengths_A": [7.688, 5.586, 11.003], "face": "(101)", "cells_in_the_ending": 1, "outer_planes_before_relaxing": "O, O₂ at 0.6 Å, Nb₂O₂ at 1.0 Å, SrO at 1.5 Å (the cut goes through a plane of O₂, and leaves it partly filled, with O)", "on_the_relaxed_bare_face": "each element's outermost atom lies at a depth of 0.0 Å for O, 1.4 Å for Sr and 1.5 Å for Nb", "hse06_gap_eV": 4.51, "r2scan_rvv10_gap_without_spin_orbit_coupling_eV": 3.51, "spin_orbit_coupling_included": true, "bare_ionisation_energy_eV": 8.46, "bare_electron_affinity_eV": 3.95}, "film": {"formula": "TiO2", "space_group": "P4_2/mnm", "lattice_lengths_A": [4.587, 4.587, 2.957], "face": "(101)", "cells_in_the_ending": 1, "outer_planes_before_relaxing": "O₂, Ti₂ at 0.8 Å, O₂ at 1.5 Å, O₂ at 2.5 Å", "on_the_relaxed_bare_face": "each element's outermost atom lies at a depth of 0.0 Å for O and 0.8 Å for Ti", "note": "The lattice lengths are the unstrained crystal's, and the bare levels the strained film's.", "hse06_gap_eV": 3.37, "r2scan_rvv10_gap_without_spin_orbit_coupling_eV": 2.21, "spin_orbit_coupling_included": false, "bare_ionisation_energy_eV": 7.58, "bare_electron_affinity_eV": 4.21}, "fit": "3 cells of TiO₂(101) on 1 of SrNb₂O₆(101), with [10-1] along [010], in 75.2 Å² and 252 atoms; the film is strained by +2.4% and −2.2% in the plane and +0.1% along its normal", "values": {"valence_offset_eV": 1.28, "conduction_offset_eV": 0.15, "work_of_separation_J_per_m2": 1.29, "shortest_distance_across_A": 1.93, "interface_dipole_eV": 0.4, "alignment": "between types I and II, as the two conduction edges are nearly level"}, "standard_errors": {}, "definitions": {"valence_offset_eV": "The film's valence edge less the substrate's.", "conduction_offset_eV": "The film's conduction edge less the substrate's.", "work_of_separation_J_per_m2": "The energy to part the interface into two relaxed slabs, with the film still strained.", "shortest_distance_across_A": "The shortest distance between an atom of the substrate and one of the film.", "interface_dipole_eV": "How far joining raises the film's levels against the substrate's, from where a common vacuum level puts them."}, "search": ["the learned potential PET-MAD, with D3's dispersion, relaxed 32 placings, and has a work of separation of 1.28 J/m² for this one", "SrNb₂O₆ ends, before relaxing and in one cell of its face, in O, O₂ at 0.6 Å, Nb₂O₂ at 1.0 Å, SrO at 1.5 Å (the cut goes through a plane of O₂, and leaves it partly filled, with O)", "TiO₂ ends, before relaxing and in one cell of its face, in O₂, Ti₂ at 0.8 Å, O₂ at 1.5 Å, O₂ at 2.5 Å"], "other_endings": [], "bonding": "shortest distance across 1.93 Å (O–Nb, the film's atom first); contacts within 1.17 times their covalent radii and 0.7 Å of both atoms' shortest: O–Nb 2.7 per nm² at 1.93–2.02 Å, Ti–O 6.6 per nm² at 1.95–2.56 Å, O–Sr 2.7 per nm² at 2.45–2.83 Å", "structure": {"cell_A": [[5.586, 0.0, 0.0], [0.0, 13.462, 0.0], [0.0, 0.0, 51.84]], "symbols": "O O O O Nb O Nb Sr O O Sr Nb O Nb O O O O O O O O Nb O Nb Sr O O Sr Nb O Nb O O O O O O O O Nb O Nb Sr O O Sr Nb O Nb O O O O O O O O Nb O Nb Sr O O Sr Nb O Nb O O O O O O O O Nb O Nb Sr O O Sr Nb O Nb O O O O O O O O Nb O Nb Sr O O Sr Nb O Nb O O O O O O Ti Ti O O O O Ti Ti O O O O Ti Ti O O O O Ti Ti O O O O Ti Ti O O O O Ti Ti O O O O Ti Ti O O O O Ti Ti O O O O Ti Ti O O O O Ti Ti O O O O Ti Ti O O O O Ti Ti O O O O Ti Ti O O O O Ti Ti O O O O Ti Ti O O O O Ti Ti O O O O Ti Ti O O O O Ti Ti O O O O Ti Ti O O O O Ti Ti O O O O Ti Ti O O O O Ti Ti O O O O Ti Ti O O O O Ti Ti O O", "substrate_atoms": 108, "positions_from_the_learned_potential_A": [[3.03, 0.46, 6.6], [4.66, 6.92, 7.02], [0.66, 4.1, 7.44], [3.69, 10.93, 7.54], [2.61, 1.32, 8.04], [1.75, 8.81, 7.63], [0.17, 7.81, 8.11], [2.81, 5.28, 8.02], [3.66, 2.92, 8.1], [0.7, 1.45, 8.29], [5.27, 12.52, 8.53], [2.9, 9.95, 8.77], [4.67, 8.91, 9.11], [5.56, 3.25, 8.84], [0.96, 6.52, 9.17], [3.14, 0.13, 9.36], [1.52, 11.08, 9.47], [4.48, 4.79, 9.77], [1.3, 3.92, 10.04], [3.95, 11.17, 10.26], [2.47, 8.63, 10.55], [4.81, 2.1, 10.65], [0.23, 5.6, 10.94], [0.78, 13.23, 10.87], [2.58, 12.29, 10.97], [0.18, 9.73, 11.3], [4.84, 7.16, 11.39], [2.07, 6.02, 11.58], [3.04, 3.6, 11.75], [5.39, 0.97, 11.98], [3.58, 13.45, 12.07], [2.94, 7.65, 12.05], [2.0, 11.12, 12.31], [5.4, 4.56, 12.42], [1.23, 2.04, 12.68], [4.02, 9.25, 13.01], [1.57, 8.47, 13.11], [4.36, 2.21, 13.43], [0.18, 13.16, 13.7], [3.59, 6.59, 13.8], [2.64, 10.11, 14.04], [2.01, 4.27, 14.07], [0.19, 3.32, 14.1], [2.6, 0.67, 14.39], [3.55, 11.69, 14.57], [0.76, 10.55, 14.69], [5.39, 8.1, 14.87], [2.99, 5.45, 15.16], [4.8, 4.5, 15.19], [5.43, 12.12, 15.22], [0.8, 2.18, 15.45], [2.98, 9.07, 15.56], [1.57, 6.56, 15.82], [4.36, 0.3, 16.15], [1.22, 12.99, 16.25], [4.02, 6.73, 16.58], [2.61, 4.22, 16.84], [4.79, 11.11, 16.95], [0.15, 1.17, 17.18], [0.78, 8.79, 17.21], [2.6, 7.84, 17.24], [0.2, 5.19, 17.53], [4.83, 2.74, 17.71], [2.04, 1.6, 17.83], [2.99, 12.62, 18.01], [5.39, 9.97, 18.3], [3.58, 9.02, 18.33], [2.95, 3.18, 18.36], [2.0, 6.7, 18.6], [5.4, 0.13, 18.7], [1.23, 11.08, 18.97], [4.02, 4.82, 19.29], [1.57, 4.04, 19.39], [4.36, 11.25, 19.72], [0.19, 8.64, 19.9], [3.54, 2.17, 20.13], [2.64, 5.63, 20.33], [1.97, 13.36, 20.44], [0.16, 12.38, 20.43], [2.51, 9.73, 20.63], [3.47, 7.25, 20.9], [0.75, 6.01, 20.97], [5.41, 3.5, 21.06], [2.95, 1.06, 21.56], [4.81, 0.14, 21.51], [5.39, 7.6, 21.4], [0.69, 11.19, 21.74], [3.19, 4.59, 21.81], [1.66, 2.26, 22.27], [4.29, 9.32, 22.28], [1.07, 8.52, 22.46], [4.12, 2.29, 22.99], [2.6, 13.22, 23.15], [4.85, 6.66, 23.21], [5.54, 10.08, 23.47], [1.78, 5.4, 23.68], [3.0, 3.68, 23.68], [0.4, 0.86, 23.97], [4.79, 11.79, 23.97], [1.92, 10.35, 23.91], [2.92, 7.86, 23.9], [0.29, 5.91, 24.61], [4.36, 4.44, 24.72], [2.86, 11.84, 24.46], [1.8, 3.08, 24.94], [4.67, 9.23, 24.9], [1.03, 7.53, 25.28], [1.62, 12.72, 25.53], [2.77, 12.99, 45.24], [5.57, 12.71, 45.24], [1.43, 11.96, 44.43], [4.22, 0.27, 44.43], [0.26, 1.43, 43.76], [3.06, 1.83, 43.76], [4.36, 13.02, 42.77], [1.57, 12.67, 42.77], [3.13, 11.62, 42.06], [0.34, 0.62, 42.06], [1.85, 1.45, 41.26], [4.64, 1.82, 41.26], [0.37, 13.07, 40.32], [3.16, 12.63, 40.31], [4.66, 11.73, 39.53], [1.87, 0.51, 39.53], [3.44, 1.41, 38.77], [0.65, 1.86, 38.77], [1.94, 13.08, 37.81], [4.73, 12.63, 37.81], [0.72, 11.73, 37.05], [3.51, 0.51, 37.04], [5.08, 1.41, 36.28], [2.29, 1.86, 36.28], [3.58, 13.08, 35.32], [0.79, 12.63, 35.32], [2.36, 11.73, 34.56], [5.15, 0.51, 34.55], [1.13, 1.41, 33.79], [3.93, 1.86, 33.79], [5.22, 13.08, 32.83], [2.43, 12.63, 32.83], [4.0, 11.73, 32.07], [1.21, 0.51, 32.06], [2.73, 1.42, 31.31], [5.52, 1.87, 31.35], [1.22, 13.06, 30.37], [4.04, 12.6, 30.37], [5.51, 11.69, 29.57], [2.68, 0.48, 29.62], [4.36, 1.42, 29.0], [1.56, 1.81, 28.76], [2.98, 13.03, 27.99], [0.12, 12.66, 27.9], [1.79, 11.75, 27.23], [4.57, 0.67, 27.4], [0.28, 1.43, 26.35], [3.17, 1.56, 26.46], [2.77, 4.02, 45.24], [5.57, 3.74, 45.24], [1.43, 2.99, 44.43], [4.22, 4.76, 44.43], [0.26, 5.92, 43.76], [3.06, 6.32, 43.76], [4.36, 4.05, 42.77], [1.57, 3.7, 42.77], [3.13, 2.64, 42.06], [0.34, 5.11, 42.06], [1.85, 5.93, 41.26], [4.64, 6.31, 41.26], [0.37, 4.1, 40.32], [3.16, 3.66, 40.31], [4.66, 2.76, 39.53], [1.87, 5.0, 39.53], [3.44, 5.9, 38.77], [0.65, 6.35, 38.77], [1.94, 4.1, 37.81], [4.73, 3.65, 37.81], [0.72, 2.76, 37.05], [3.51, 5.0, 37.04], [5.08, 5.9, 36.28], [2.29, 6.35, 36.28], [3.58, 4.1, 35.32], [0.79, 3.65, 35.32], [2.36, 2.76, 34.56], [5.15, 5.0, 34.55], [1.13, 5.9, 33.79], [3.93, 6.35, 33.79], [5.22, 4.1, 32.83], [2.43, 3.65, 32.83], [4.0, 2.76, 32.07], [1.21, 5.0, 32.06], [2.72, 5.9, 31.26], [5.52, 6.34, 31.27], [1.24, 4.08, 30.35], [4.01, 3.68, 30.33], [0.02, 2.84, 29.53], [2.75, 4.95, 29.6], [4.3, 5.86, 28.79], [1.55, 6.32, 28.79], [2.77, 4.04, 27.74], [5.48, 3.56, 27.88], [1.75, 2.51, 26.93], [4.31, 5.02, 27.2], [0.41, 5.52, 26.49], [3.26, 6.39, 26.31], [2.77, 8.5, 45.24], [5.57, 8.22, 45.24], [1.43, 7.47, 44.43], [4.22, 9.25, 44.43], [0.26, 10.41, 43.76], [3.06, 10.81, 43.76], [4.36, 8.54, 42.77], [1.57, 8.19, 42.77], [3.13, 7.13, 42.06], [0.34, 9.6, 42.06], [1.85, 10.42, 41.26], [4.64, 10.79, 41.26], [0.37, 8.58, 40.32], [3.16, 8.15, 40.31], [4.66, 7.24, 39.53], [1.87, 9.49, 39.53], [3.44, 10.38, 38.77], [0.65, 10.83, 38.77], [1.94, 8.59, 37.81], [4.73, 8.14, 37.81], [0.72, 7.24, 37.05], [3.51, 9.49, 37.04], [5.08, 10.38, 36.28], [2.29, 10.83, 36.28], [3.58, 8.59, 35.32], [0.79, 8.14, 35.32], [2.36, 7.24, 34.56], [5.15, 9.49, 34.55], [1.13, 10.38, 33.79], [3.93, 10.83, 33.79], [5.22, 8.59, 32.83], [2.43, 8.14, 32.83], [4.0, 7.24, 32.07], [1.21, 9.49, 32.06], [2.75, 10.34, 31.29], [5.54, 10.8, 31.29], [1.23, 8.56, 30.3], [4.02, 8.13, 30.3], [0.01, 7.32, 29.53], [2.81, 9.46, 29.49], [4.38, 10.37, 28.73], [1.61, 10.85, 28.92], [2.75, 8.63, 27.74], [5.56, 8.08, 27.78], [1.77, 7.17, 27.09], [4.7, 9.6, 26.93], [0.56, 10.43, 26.57], [3.33, 11.03, 26.26]], "relaxed_positions_A": [[3.03, 0.46, 6.6], [4.66, 6.92, 7.02], [0.66, 4.1, 7.44], [3.69, 10.93, 7.54], [2.61, 1.32, 8.04], [1.75, 8.81, 7.63], [0.17, 7.81, 8.11], [2.81, 5.28, 8.02], [3.66, 2.92, 8.1], [0.7, 1.45, 8.29], [5.27, 12.52, 8.53], [2.9, 9.95, 8.77], [4.67, 8.91, 9.11], [5.56, 3.25, 8.84], [0.96, 6.52, 9.17], [3.14, 0.13, 9.36], [1.52, 11.08, 9.47], [4.48, 4.79, 9.77], [1.3, 3.92, 10.04], [3.95, 11.17, 10.26], [2.47, 8.63, 10.55], [4.81, 2.1, 10.65], [0.23, 5.6, 10.94], [0.78, 13.23, 10.87], [2.58, 12.29, 10.97], [0.18, 9.73, 11.3], [4.84, 7.16, 11.39], [2.07, 6.02, 11.58], [3.04, 3.6, 11.75], [5.39, 0.97, 11.98], [3.58, 13.45, 12.07], [2.94, 7.65, 12.05], [2.0, 11.12, 12.31], [5.4, 4.56, 12.42], [1.23, 2.04, 12.68], [4.02, 9.25, 13.01], [1.57, 8.47, 13.11], [4.36, 2.21, 13.43], [0.18, 13.16, 13.7], [3.59, 6.59, 13.8], [2.64, 10.11, 14.04], [2.01, 4.27, 14.07], [0.19, 3.32, 14.1], [2.6, 0.67, 14.39], [3.55, 11.69, 14.57], [0.76, 10.55, 14.69], [5.39, 8.1, 14.87], [2.99, 5.45, 15.16], [4.8, 4.5, 15.19], [5.43, 12.12, 15.22], [0.8, 2.18, 15.45], [2.98, 9.07, 15.56], [1.57, 6.56, 15.82], [4.36, 0.3, 16.15], [1.22, 12.99, 16.25], [4.02, 6.73, 16.58], [2.61, 4.22, 16.84], [4.79, 11.11, 16.95], [0.15, 1.17, 17.18], [0.78, 8.79, 17.21], [2.6, 7.84, 17.24], [0.2, 5.19, 17.53], [4.83, 2.74, 17.71], [2.04, 1.6, 17.83], [2.99, 12.62, 18.01], [5.39, 9.97, 18.3], [3.58, 9.02, 18.33], [2.95, 3.18, 18.36], [2.0, 6.7, 18.6], [5.4, 0.13, 18.7], [1.23, 11.08, 18.97], [4.02, 4.82, 19.29], [1.57, 4.04, 19.39], [4.36, 11.25, 19.72], [0.2, 8.65, 19.9], [3.54, 2.17, 20.12], [2.63, 5.64, 20.32], [1.97, 13.35, 20.44], [0.16, 12.38, 20.43], [2.52, 9.73, 20.64], [3.48, 7.25, 20.89], [0.75, 6.02, 20.96], [5.41, 3.51, 21.06], [2.96, 1.07, 21.56], [4.8, 0.14, 21.5], [5.4, 7.62, 21.41], [0.69, 11.2, 21.75], [3.18, 4.6, 21.81], [1.66, 2.27, 22.27], [4.31, 9.31, 22.28], [1.09, 8.53, 22.46], [4.12, 2.29, 22.97], [2.61, 13.23, 23.16], [4.86, 6.66, 23.21], [5.55, 10.08, 23.47], [1.78, 5.41, 23.69], [2.99, 3.68, 23.67], [0.39, 0.86, 23.97], [4.8, 11.79, 23.98], [1.93, 10.35, 23.93], [2.93, 7.86, 23.92], [0.29, 5.91, 24.61], [4.36, 4.43, 24.71], [2.87, 11.85, 24.47], [1.78, 3.1, 24.94], [4.67, 9.24, 24.9], [1.03, 7.54, 25.29], [1.62, 12.72, 25.54], [2.75, 13.0, 45.24], [5.55, 12.72, 45.24], [1.41, 11.97, 44.43], [4.21, 0.28, 44.43], [0.25, 1.44, 43.76], [3.04, 1.84, 43.76], [4.34, 13.03, 42.77], [1.55, 12.68, 42.77], [3.12, 11.62, 42.07], [0.32, 0.63, 42.06], [1.83, 1.45, 41.26], [4.63, 1.83, 41.26], [0.35, 13.08, 40.32], [3.14, 12.64, 40.32], [4.65, 11.74, 39.54], [1.85, 0.52, 39.53], [3.42, 1.42, 38.77], [0.63, 1.87, 38.77], [1.93, 13.09, 37.81], [4.72, 12.64, 37.81], [0.7, 11.74, 37.05], [3.49, 0.52, 37.04], [5.06, 1.42, 36.28], [2.27, 1.87, 36.28], [3.57, 13.09, 35.32], [0.77, 12.64, 35.32], [2.34, 11.74, 34.56], [5.14, 0.52, 34.56], [1.11, 1.42, 33.8], [3.91, 1.87, 33.79], [5.21, 13.09, 32.83], [2.41, 12.64, 32.83], [3.98, 11.74, 32.07], [1.19, 0.52, 32.07], [2.72, 1.43, 31.31], [5.52, 1.87, 31.34], [1.21, 13.07, 30.38], [4.03, 12.61, 30.38], [5.51, 11.69, 29.57], [2.68, 0.5, 29.63], [4.35, 1.42, 29.0], [1.55, 1.8, 28.77], [2.97, 13.03, 28.0], [0.11, 12.67, 27.9], [1.79, 11.76, 27.23], [4.57, 0.68, 27.4], [0.28, 1.44, 26.34], [3.16, 1.56, 26.46], [2.75, 4.02, 45.24], [5.55, 3.74, 45.24], [1.41, 3.0, 44.43], [4.21, 4.77, 44.43], [0.25, 5.93, 43.76], [3.04, 6.33, 43.76], [4.34, 4.06, 42.77], [1.55, 3.71, 42.77], [3.12, 2.65, 42.07], [0.32, 5.12, 42.06], [1.83, 5.94, 41.26], [4.63, 6.31, 41.26], [0.35, 4.1, 40.32], [3.14, 3.67, 40.32], [4.65, 2.76, 39.54], [1.85, 5.01, 39.53], [3.42, 5.9, 38.77], [0.63, 6.35, 38.77], [1.93, 4.11, 37.81], [4.72, 3.66, 37.81], [0.7, 2.76, 37.05], [3.49, 5.01, 37.04], [5.06, 5.9, 36.28], [2.27, 6.35, 36.28], [3.57, 4.11, 35.32], [0.77, 3.66, 35.32], [2.34, 2.76, 34.56], [5.14, 5.01, 34.56], [1.11, 5.9, 33.8], [3.91, 6.35, 33.79], [5.21, 4.11, 32.83], [2.41, 3.66, 32.83], [3.98, 2.76, 32.07], [1.19, 5.01, 32.07], [2.72, 5.91, 31.27], [5.51, 6.34, 31.27], [1.23, 4.09, 30.35], [4.01, 3.69, 30.34], [0.04, 2.83, 29.53], [2.76, 4.95, 29.6], [4.29, 5.87, 28.8], [1.54, 6.33, 28.8], [2.76, 4.05, 27.76], [5.47, 3.55, 27.88], [1.74, 2.52, 26.91], [4.31, 5.02, 27.2], [0.4, 5.53, 26.5], [3.26, 6.39, 26.31], [2.75, 8.51, 45.24], [5.55, 8.23, 45.24], [1.41, 7.48, 44.43], [4.21, 9.25, 44.43], [0.25, 10.41, 43.76], [3.04, 10.81, 43.76], [4.34, 8.54, 42.77], [1.55, 8.19, 42.77], [3.12, 7.14, 42.07], [0.32, 9.6, 42.06], [1.83, 10.43, 41.26], [4.63, 10.8, 41.26], [0.35, 8.59, 40.32], [3.14, 8.15, 40.32], [4.65, 7.25, 39.54], [1.85, 9.49, 39.53], [3.42, 10.39, 38.77], [0.63, 10.84, 38.77], [1.93, 8.6, 37.81], [4.72, 8.15, 37.81], [0.7, 7.25, 37.05], [3.49, 9.49, 37.04], [5.06, 10.39, 36.28], [2.27, 10.84, 36.28], [3.57, 8.6, 35.32], [0.77, 8.15, 35.32], [2.34, 7.25, 34.56], [5.14, 9.49, 34.56], [1.11, 10.39, 33.8], [3.91, 10.84, 33.79], [5.21, 8.6, 32.83], [2.41, 8.15, 32.83], [3.98, 7.25, 32.07], [1.19, 9.49, 32.07], [2.74, 10.35, 31.29], [5.52, 10.8, 31.29], [1.22, 8.57, 30.31], [4.02, 8.14, 30.31], [0.02, 7.31, 29.55], [2.81, 9.48, 29.5], [4.37, 10.38, 28.74], [1.6, 10.86, 28.93], [2.74, 8.64, 27.73], [5.55, 8.09, 27.78], [1.77, 7.18, 27.09], [4.7, 9.59, 26.94], [0.58, 10.42, 26.58], [3.34, 11.06, 26.27]], "largest_force_eV_per_A": 0.049}, "notes_on_the_results": {"warnings": ["SrNb₂O₆'s bare levels, and so the dipole, are those of its partly filled plane, and may be far from a real surface's. So may the line-up, where the crystals hardly bond.", "The joined cell has rearranged, moving an atom of O in SrNb₂O₆ by 1.5 Å, and another search could end elsewhere."]}, "run_times": ["structure search with the learned potential PET-MAD and D3 (252 atoms): 576 s on 16 vCPUs (AMD EPYC).", "r²SCAN+rVV10 potentials and edges of a bulk crystal in our DFT code, 2 runs (6 to 36 atoms): 4 to 17 s each on 16 vCPUs (AMD EPYC).", "HSE06 band edges of a bulk crystal in our DFT code (36 atoms): 12 s on 60 vCPUs (AMD EPYC).", "HSE06 band edges of a bulk crystal in our DFT code (6 atoms): 6 s on 16 vCPUs (AMD EPYC).", "r²SCAN+rVV10 relaxation of a slab in our DFT code, 3 runs (108 to 252 atoms): 236 to 801 s each on 16 vCPUs (Intel Xeon).", "r²SCAN+rVV10 single point of a slab in our DFT code, 3 runs (108 to 252 atoms): 69 to 504 s each on 16 vCPUs (Intel Xeon)."]}